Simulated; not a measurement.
{"formula": "Na2EuP4O12", "space_group": "P4/nbm", "property": "magnetic ground state among collinear orders", "method": {"name": "r²SCAN", "program": "dft", "known_error": "On compounds whose moments are Eu's in our tests, it told rightly whether a magnet has a net moment or is an antiferromagnet in 40 of 65, gave a net moment to 25 of the 51 antiferromagnets, and gave moments to all 6 that have no magnetic order. Its competing phases and elements may have used any of our builds. Put on one zero, their energies agreed within 0.13 meV per atom in nine of ten, but about one magnetic run in fifty ended in another state."}, "notes": ["The moments are spins alone, and a site's is that within a sphere whose radius is about 0.4 of its atom's shortest bond.", "r²SCAN can make the volume of a compound of divalent Eu 5% too small.", "r²SCAN puts europium's filled 4f states too high, so the real gap may be much wider than r²SCAN's."], "caution": "Some of these results are doubtful; see the notes after them.", "structure": {"origin_choice": 2, "cell": {"a": 9.838, "c": 4.995}, "sites": [["Na", "4e", 0, 0, 0], ["Eu", "2a", 0.25, 0.25, 0], ["P", "8l", 0.5373, 0.25, 0.5], ["O", "8m", 0.1401, 0.8599, 0.3684], ["O", "16n", 0.037, 0.1876, 0.2722]], "relaxed_in": "r²SCAN", "starting_structure": "a guess, made by putting other elements into another crystal's structure, and relaxing or resizing it with learned potentials"}, "values": {"magnetic_order": "ferromagnetic", "kind_of_order_is_decided_in_this_method": false, "net_moment_μB_per_formula_unit": 7.0, "magnetisation_T": 0.34, "site_moments_μB": {"Eu": 6.8}, "list_of_orders": [{"order": "parallel spins", "energy_meV_per_magnetic_atom": 0}, {"order": "spins opposed in none of the Eu–Eu pairs at 5.00 Å and half at 6.96 Å", "energy_meV_per_magnetic_atom": 0.0}, {"order": "spins opposed in none of the Eu–Eu pairs at 5.00 Å and all at 6.96 Å", "energy_meV_per_magnetic_atom": 0.0}, {"order": "spins opposed in all of the Eu–Eu pairs at 5.00 Å and all at 6.96 Å", "energy_meV_per_magnetic_atom": 0.3}]}, "ground_state": {"method": "r²SCAN", "program": "dft", "energy_above_hull_meV_per_atom": 8}, "notes_on_the_results": {"notes": ["By their coarse meshes of k-points, the list's energies can be several meV off.", "The lowest orders that were compared lie within 1 meV per magnetic atom of each other, so in this method the crystal would order only below about 10 K, if at all, unless other pairs of spins couple more strongly.", "The magnetic order is undecided, since the lowest states are too close to rank with confidence. One of them has opposed spins and no net moment, and the values are for another.", "This is the lowest state found from six collinear starts. The list's distances and energies, per Eu, are from rougher runs with fewer k-points, on the structure relaxed from parallel spins. The list leaves out further states, from +0.3 up."]}}